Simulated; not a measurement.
{"series": "Sb at the grain boundaries of Cu (fcc)", "what_changes": "the boundary", "about": "These values are gathered from the members' own records, and the series may have further members that aren't given here. A pair of members is compared in the methods that have both. The methods disagree on it if two put it in opposite orders, each by more than any stated margin, and it's otherwise too close to tell if one is within that margin. Signs are counted likewise. A percentage is null where the mean size is within the margin. Agreement between methods doesn't show that they're right.", "quantities": [{"quantity": "segregation energy, in eV: the guest's lowest form at the boundary less its lowest in the bulk, so negative where it's bound", "methods_and_checks": ["r²SCAN relaxations, from a learned potential's search, with the other methods as single points on those structures, scaled to their own lattices. They're at 0 K, with one guest in a small periodic cell. In our tests on 14 cases in metals, twice the area moved the lowest segregation energy by 0.04 eV on average (6% of the mean size, and at most 0.20 eV), and the change in the work of separation by 0.05 eV on average (5% of the mean size, and at most 0.39 eV). Harder searches on other potentials found a form over 0.05 eV lower, in the bulk or at the boundary, in none of 40 random cases, and on the faces in 1 of 40. This sort missed its lab check, of segregation energies in metals. Differences between guests' enthalpies in one metal were off by 0.43 eV, or 139% of their measured size. The median of three of our higher-energy boundaries stood for a polycrystal. Ours is the lowest site's energy at 0 K, while a measurement is made hot, and averages over many sites."], "members": [{"member": "Σ3 (111)[1-10] symmetric tilt boundary", "r²SCAN": 0.0, "PBEsol": 0.0, "RPBE": 0.01}, {"member": "Σ5 (001) twist boundary", "r²SCAN": -0.72, "PBEsol": -0.72, "RPBE": -0.58}, {"member": "Σ13 (320)[001] symmetric tilt boundary", "r²SCAN": -1.0, "PBEsol": -0.99, "RPBE": -0.81}, {"member": "Σ9 (221)[1-10] symmetric tilt boundary", "r²SCAN": -0.39, "PBEsol": -0.38, "RPBE": -0.29}, {"member": "Σ5 (310)[001] symmetric tilt boundary", "r²SCAN": -1.0, "PBEsol": -1.03, "RPBE": -0.83}, {"member": "Σ5 (210)[001] symmetric tilt boundary", "r²SCAN": -0.93, "PBEsol": -0.92, "RPBE": -0.75}], "agreement": {"margin": 0.05, "all methods": {"on_each_member's_sign": {"agree": 5, "disagree": 0, "too_close_to_tell": 1}, "on_each_pair's_order": {"agree": 14, "disagree": 0, "too_close_to_tell": 1}}, "PBEsol against r²SCAN": {"on_each_member's_sign": {"agree": 5, "disagree": 0, "too_close_to_tell": 1}, "on_each_pair's_order": {"agree": 14, "disagree": 0, "too_close_to_tell": 1}, "mean_difference": 0.0, "mean_absolute_difference_as_percent_of_the_mean_size": 1.5, "mean_absolute_difference_in_changes_between_members_as_percent_of_their_mean_size": 3.4}, "RPBE against r²SCAN": {"on_each_member's_sign": {"agree": 5, "disagree": 0, "too_close_to_tell": 1}, "on_each_pair's_order": {"agree": 14, "disagree": 0, "too_close_to_tell": 1}, "mean_difference": 0.132, "mean_absolute_difference_as_percent_of_the_mean_size": 19.6, "mean_absolute_difference_in_changes_between_members_as_percent_of_their_mean_size": 16.6}}}, {"quantity": "change in the ideal work of separation, in eV for each guest, when the boundary is parted into two free faces, with the guest in its lowest form on or just under either face", "methods_and_checks": ["r²SCAN relaxations, from a learned potential's search, with the other methods as single points on those structures, scaled to their own lattices. They're at 0 K, with one guest in a small periodic cell. In our tests on 14 cases in metals, twice the area moved the lowest segregation energy by 0.04 eV on average (6% of the mean size, and at most 0.20 eV), and the change in the work of separation by 0.05 eV on average (5% of the mean size, and at most 0.39 eV). Harder searches on other potentials found a form over 0.05 eV lower, in the bulk or at the boundary, in none of 40 random cases, and on the faces in 1 of 40. This sort passed its lab check, of the sign of a guest's effect on cohesion in metals. Most of those measurements are loose, and the size of the change is unchecked."], "members": [{"member": "Σ3 (111)[1-10] symmetric tilt boundary", "r²SCAN": -1.97, "PBEsol": -1.81, "RPBE": -1.55}, {"member": "Σ5 (001) twist boundary", "r²SCAN": -1.26, "PBEsol": -1.13, "RPBE": -0.96}, {"member": "Σ13 (320)[001] symmetric tilt boundary", "r²SCAN": -1.34, "PBEsol": -1.16, "RPBE": -1.04}, {"member": "Σ9 (221)[1-10] symmetric tilt boundary", "r²SCAN": -1.85, "PBEsol": -1.68, "RPBE": -1.46}, {"member": "Σ5 (310)[001] symmetric tilt boundary", "r²SCAN": -1.36, "PBEsol": -1.14, "RPBE": -1.03}, {"member": "Σ5 (210)[001] symmetric tilt boundary", "r²SCAN": -1.45, "PBEsol": -1.27, "RPBE": -1.14}], "agreement": {"margin": 0.05, "all methods": {"on_each_member's_sign": {"agree": 6, "disagree": 0}, "on_each_pair's_order": {"agree": 12, "disagree": 0, "too_close_to_tell": 3}}, "PBEsol against r²SCAN": {"on_each_member's_sign": {"agree": 6, "disagree": 0}, "on_each_pair's_order": {"agree": 12, "disagree": 0, "too_close_to_tell": 3}, "mean_difference": 0.173, "mean_absolute_difference_as_percent_of_the_mean_size": 11.3, "mean_absolute_difference_in_changes_between_members_as_percent_of_their_mean_size": 10.1}, "RPBE against r²SCAN": {"on_each_member's_sign": {"agree": 6, "disagree": 0}, "on_each_pair's_order": {"agree": 14, "disagree": 0, "too_close_to_tell": 1}, "mean_difference": 0.342, "mean_absolute_difference_as_percent_of_the_mean_size": 22.2, "mean_absolute_difference_in_changes_between_members_as_percent_of_their_mean_size": 17.2}}}]}